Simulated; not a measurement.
{"formula": "HgSnPo", "space_group": "P4/nmm", "property": "plasma frequency and Fermi velocity", "method": {"name": "r²SCAN+rVV10", "program": "The DFT code and BoltzTraP2 26.3.1", "known_error": "In our tests on 28 metals, its plasma frequencies missed the measured ones by 13% in the median and were mostly too high, most of all in the magnets Fe and FeSn, at 1.7 and 2.6 times the measured."}, "notes": ["BoltzTraP2 interpolated the bands from 826 irreducible k-points. The sums over the Fermi surface are at 300 K, without spin–orbit coupling. The plasma frequency is Drude's, unscreened. All electrons are taken to have one mean free path λ, which isn't calculated. Correlations that make electrons heavier are left out.", "The remaining notes are on the crystal's structure and ground state.", "Nearly all the compounds of Po from which the hull is built are copies of like elements' compounds, so a missing competing phase is likelier than usual."], "structure": {"origin_choice": 2, "cell": {"a": 4.586, "c": 8.896}, "sites": [["Hg", "2a", 0.75, 0.25, 0], ["Sn", "2c", 0.25, 0.25, 0.3232], ["Po", "2c", 0.25, 0.25, 0.6632]], "relaxed_in": "r²SCAN+rVV10", "starting_structure": "a guess, made by putting other elements into another crystal's structure, with its cell estimated from like compounds, by learned potentials and a fit to DFT's volumes"}, "values": {"plasma_frequency_eV": 1.87, "rms_fermi_velocity_1e5_m_per_s": 6.5, "resistivity_times_mean_free_path_1e-16_ohm_m2": 97.2, "lowest_plasma_frequency_eV": 1.8, "highest_plasma_frequency_eV": 2.01, "resistivity_times_mean_free_path_along_best_axis_1e-16_ohm_m2": 89.9, "resistivity_times_mean_free_path_along_worst_axis_1e-16_ohm_m2": 101}, "ground_state": {"method": "r²SCAN+rVV10", "program": "dft", "energy_above_hull_meV_per_atom": 40, "magnetic_order": "none"}, "notes_on_the_results": {"notes": ["The plasma frequency is 1.80 eV in the ab plane and 2.01 along c, with a root mean square of 1.87. On their own k-mesh, these sums have 0.099 states per eV and atom at the Fermi level.", "The resistivity times λ is 101 × 10⁻¹⁶ Ω m² in the ab plane and 89.9 along c, with a harmonic mean of 97.2.", "The remaining notes are on the crystal's structure and ground state.", "The crystal's relaxation began in space group C2/m with 6 atoms in the primitive cell, and ended within 0.03 Å of the higher symmetry of space group P4/nmm.", "Spin–orbit coupling takes the ground state's density of states at the Fermi level from 0.10 to 0.13 per eV per atom."]}, "run_times": {"this_property": ["r²SCAN+rVV10 single point with band energies, 5 runs (6 atoms, 216 k-points): from 16 s (bands at 113 k-points) to 35 s (bands at 320 k-points) on 16 vCPUs, summing to 2.1 min.", "BoltzTraP2, band interpolation and Boltzmann transport, 3 runs (6 atoms, 3 bands): from 5 s (113 irreducible k-points) to 8 s (826 irreducible k-points) on 4 vCPUs (Intel Xeon), summing to 18 s.", "Together these used 36 vCPU-minutes."]}}